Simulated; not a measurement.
{"material": "P6₃mc AlN(10-10) on Pmn2₁ Cu₂CdSiS₄(110)", "family": "junctions of semiconductors and insulators", "design": {"substrate": "Cu2CdSiS4", "film": "AlN", "fit": 1}, "method": "One abrupt interface between two stoichiometric slabs in vacuum, at 0 K, with the film strained to the substrate. Indices are on the axes of each space group's standard setting. Each crystal was relaxed beforehand in r²SCAN+rVV10 in VASP. The learned potential PET-MAD ranked its faces and endings, and with D3 chose the arrangement, and but for magnetic metals and some other magnets set the film's thinning and inner displacements and each slab's far face, which DFT holds as they are. r²SCAN+rVV10 in our DFT code (PAW, 480 eV, dipole correction) relaxed up to 6 Å on each side of the interface, and the same atoms of each slab alone, for up to three pairs of endings. The values are those of the pair with the highest work of separation less the cost of its two cuts, which is the potential's less what the bare slabs gain in DFT. Band edges are those of the unstrained bulk crystals in HSE06, plus any spin–orbit shift from r²SCAN in VASP, lined up by the atoms' potentials in each slab's middle, and followed to the interface along any field there.", "check_against_measurements": {"summary": "The valence offsets were compared with published measurements on 103 pairs, whatever face was measured, and the conduction offsets on 40, many of them derived from measured gaps. They were 0.91 and 0.93 eV off (root mean square). Half of the valence offsets were within 0.38 eV, but 19 missed by over 1 eV, and the worst by 3.9 eV. Sorted afterwards, those with a face that is said to be made neutral by a partly filled plane, or with a warning of a field, did no better than predicting no change, and those with a gap of over 6 eV were about 1.2 eV off. The work and the dipole are unchecked. About a fifth of the library was added after this comparison: most of its magnets, ordered alloys and semimetals, every crystal of over 24 atoms, and those with Pr, Nd or a noble gas.", "properties": {"valence offset": {"bar": "missed, with a mean error in a change of 0.92 eV, against a bar of 0.35 and 1.76 for predicting no change", "least_change_taken_as_resolved": "0.95 eV"}, "conduction offset": {"bar": "missed, with a mean error in a change of 0.70 eV, against a bar of 0.35 and 1.42 for predicting no change", "least_change_taken_as_resolved": "0.95 eV"}}}, "warnings": ["Nothing tests how far the two crystals would react in time, or whether this interface could be grown. Other faces, endings or oxygen contents can give very different values."], "substrate": {"formula": "Cu2CdSiS4", "space_group": "Pmn2_1", "lattice_lengths_A": [7.579, 6.415, 6.223], "face": "(110)", "cells_in_the_ending": 1, "outer_planes_before_relaxing": "CdS, CuS at 0.4 Å, CuS at 1.2 Å, SiS at 1.7 Å", "on_the_relaxed_bare_face": "each element's outermost atom lies at a depth of 0.0 Å for S, 0.6 Å for Cd, 0.9 Å for Cu and 1.6 Å for Si", "hse06_gap_eV": 2.36, "r2scan_rvv10_gap_without_spin_orbit_coupling_eV": 1.44, "spin_orbit_coupling_included": true, "bare_ionisation_energy_eV": 5.71, "bare_electron_affinity_eV": 3.36}, "film": {"formula": "AlN", "space_group": "P6_3mc", "lattice_lengths_A": [3.102, 3.102, 4.972], "face": "(10-10)", "cells_in_the_ending": 1, "outer_planes_before_relaxing": "AlN, AlN at 0.9 Å, AlN at 2.7 Å", "on_the_relaxed_bare_face": "each element's outermost atom lies at a depth of 0.0 Å for N and 0.2 Å for Al", "note": "The lattice lengths are the unstrained crystal's, and the bare levels the strained film's.", "hse06_gap_eV": 5.64, "r2scan_rvv10_gap_without_spin_orbit_coupling_eV": 4.88, "spin_orbit_coupling_included": false, "bare_ionisation_energy_eV": 6.85, "bare_electron_affinity_eV": 1.2}, "fit": "4 cells of AlN(10-10) on 1 of Cu₂CdSiS₄(110), with [1-210] along [001], in 61.8 Å² and 192 atoms; the film is strained by +0.3% and −0.1% in the plane and +0.0% along its normal", "values": {"valence_offset_eV": -1.82, "conduction_offset_eV": 1.46, "work_of_separation_J_per_m2": 0.91, "shortest_distance_across_A": 1.97, "interface_dipole_eV": -0.69, "alignment": "straddling (type I), with the lower conduction edge in Cu₂CdSiS₄ and the higher valence edge in Cu₂CdSiS₄"}, "standard_errors": {}, "definitions": {"valence_offset_eV": "The film's valence edge less the substrate's.", "conduction_offset_eV": "The film's conduction edge less the substrate's.", "work_of_separation_J_per_m2": "The energy to part the interface into two relaxed slabs, with the film still strained.", "shortest_distance_across_A": "The shortest distance between an atom of the substrate and one of the film.", "interface_dipole_eV": "How far joining raises the film's levels against the substrate's, from where a common vacuum level puts them."}, "search": ["the learned potential PET-MAD, with D3's dispersion, relaxed 32 placings, and has a work of separation of 0.97 J/m² for this one", "Cu₂CdSiS₄ ends, before relaxing and in one cell of its face, in CdS, CuS at 0.4 Å, CuS at 1.2 Å, SiS at 1.7 Å", "AlN ends, before relaxing and in one cell of its face, in AlN, AlN at 0.9 Å, AlN at 2.7 Å"], "other_endings": [], "bonding": "shortest distance across 1.97 Å (N–Cu, the film's atom first); contacts within 1.17 times their covalent radii and 0.7 Å of both atoms' shortest: N–Cu 3.2 per nm² at 1.97–1.99 Å, N–Cd 1.6 per nm² at 2.26 Å, Al–S 3.2 per nm² at 2.42–2.43 Å, Al–Cu 3.2 per nm² at 2.48–2.52 Å", "structure": {"cell_A": [[6.223, 0.0, 0.0], [0.0, 9.93, 0.0], [0.0, 0.0, 56.0]], "symbols": "Cd S Cu S Cu S Si S S Si S Cu S Cu S Cd Cd S Cu S Cu S Si S S Si S Cu S Cu S Cd Cd S Cu S Cu S Si S S Si S Cu S Cu S Cd Cd S Cu S Cu S Si S S Si S Cu S Cu S Cd Cd S Cu S Cu S Si S S Si S Cu S Cu S Cd Al N Al N Al N Al N Al N Al N Al N Al N Al N Al N Al N Al N Al N Al N Al N Al N Al N Al N Al N Al N Al N Al N Al N Al N Al N Al N Al N Al N Al N Al N Al N Al N Al N Al N Al N Al N Al N Al N Al N Al N Al N Al N Al N Al N Al N Al N Al N Al N Al N Al N Al N Al N Al N Al N Al N Al N", "substrate_atoms": 80, "positions_from_the_learned_potential_A": [[5.97, 6.71, 7.55], [3.62, 6.31, 6.92], [3.0, 8.23, 7.88], [0.9, 8.89, 7.41], [5.93, 3.0, 8.72], [3.85, 3.04, 8.03], [3.15, 4.96, 8.51], [0.99, 4.84, 8.63], [4.17, 9.62, 9.14], [0.08, 9.47, 9.29], [0.94, 1.44, 9.68], [3.24, 1.72, 9.75], [3.93, 5.66, 10.42], [6.22, 5.88, 10.43], [0.59, 8.07, 10.86], [3.14, 8.04, 10.89], [0.01, 2.33, 11.88], [3.71, 2.28, 11.91], [3.11, 4.46, 12.21], [0.84, 4.69, 12.26], [6.22, 8.81, 12.94], [3.95, 8.9, 13.16], [3.15, 0.93, 13.47], [1.02, 0.81, 13.61], [4.13, 5.45, 14.0], [0.04, 5.33, 14.14], [0.84, 7.29, 14.46], [3.11, 7.38, 14.68], [3.95, 1.57, 15.35], [6.22, 1.8, 15.4], [0.59, 3.99, 15.72], [3.13, 3.95, 15.78], [0.02, 8.1, 16.73], [3.71, 8.05, 16.79], [3.11, 0.32, 17.11], [0.84, 0.55, 17.16], [6.22, 4.67, 17.83], [3.95, 4.76, 18.05], [3.15, 6.72, 18.37], [1.02, 6.6, 18.51], [4.13, 1.3, 18.9], [0.04, 1.18, 19.04], [0.84, 3.14, 19.35], [3.11, 3.23, 19.57], [3.95, 7.35, 20.25], [6.22, 7.58, 20.3], [0.59, 9.78, 20.62], [3.13, 9.73, 20.67], [0.02, 3.95, 21.63], [3.71, 3.91, 21.69], [3.11, 6.1, 22.0], [0.84, 6.33, 22.06], [6.22, 0.52, 22.73], [3.95, 0.61, 22.95], [3.15, 2.57, 23.26], [1.02, 2.45, 23.41], [4.13, 7.09, 23.79], [0.04, 6.97, 23.94], [0.84, 8.93, 24.25], [3.11, 9.02, 24.47], [3.95, 3.21, 25.14], [6.22, 3.44, 25.2], [0.57, 5.67, 25.53], [3.09, 5.54, 25.51], [0.05, 9.65, 26.57], [3.72, 9.67, 26.63], [3.13, 1.98, 26.98], [0.84, 2.13, 26.85], [0.02, 6.46, 27.65], [3.98, 6.23, 27.74], [3.24, 8.16, 28.09], [1.12, 8.34, 28.52], [4.19, 3.01, 28.78], [0.17, 3.11, 28.63], [1.06, 4.93, 28.98], [3.16, 4.57, 30.18], [4.3, 8.55, 29.89], [0.46, 9.54, 30.34], [0.84, 1.9, 30.21], [3.46, 1.01, 30.16], [1.96, 0.78, 48.89], [1.96, 2.53, 49.08], [0.41, 3.11, 48.32], [0.41, 5.01, 48.26], [0.41, 0.67, 46.41], [0.41, 2.55, 46.45], [5.08, 3.12, 45.57], [5.08, 5.03, 45.56], [1.96, 0.65, 43.77], [1.97, 2.55, 43.77], [0.41, 3.14, 42.87], [0.41, 5.03, 42.88], [0.41, 0.65, 41.08], [0.41, 2.55, 41.08], [5.08, 3.14, 40.19], [5.08, 5.03, 40.19], [1.96, 0.65, 38.4], [1.97, 2.55, 38.4], [0.41, 3.14, 37.5], [0.41, 5.03, 37.51], [0.41, 0.65, 35.73], [0.41, 2.55, 35.72], [5.09, 3.16, 34.85], [5.05, 5.04, 34.8], [1.94, 0.65, 33.08], [1.96, 2.54, 33.07], [0.44, 3.22, 32.18], [0.4, 5.02, 32.21], [1.96, 5.74, 48.89], [1.96, 7.49, 49.08], [0.41, 8.07, 48.32], [0.41, 0.04, 48.26], [0.41, 5.63, 46.41], [0.41, 7.52, 46.45], [5.08, 8.09, 45.57], [5.08, 0.06, 45.56], [1.96, 5.62, 43.77], [1.97, 7.52, 43.77], [0.41, 8.1, 42.87], [0.41, 0.07, 42.88], [0.41, 5.62, 41.08], [0.41, 7.52, 41.08], [5.08, 8.1, 40.19], [5.08, 0.07, 40.19], [1.96, 5.62, 38.4], [1.97, 7.52, 38.4], [0.41, 8.1, 37.5], [0.41, 0.07, 37.51], [0.4, 5.61, 35.69], [0.41, 7.51, 35.69], [5.06, 8.1, 34.84], [5.08, 0.06, 34.84], [1.95, 5.59, 32.96], [2.03, 7.49, 32.98], [0.41, 8.07, 32.37], [0.4, 9.87, 32.28], [5.07, 0.78, 48.89], [5.07, 2.53, 49.08], [3.52, 3.11, 48.32], [3.52, 5.01, 48.26], [3.52, 0.67, 46.41], [3.52, 2.55, 46.45], [1.96, 3.12, 45.57], [1.96, 5.03, 45.56], [5.08, 0.65, 43.77], [5.08, 2.55, 43.77], [3.52, 3.14, 42.87], [3.52, 5.03, 42.88], [3.52, 0.65, 41.08], [3.52, 2.55, 41.08], [1.97, 3.14, 40.19], [1.96, 5.03, 40.19], [5.08, 0.65, 38.4], [5.08, 2.55, 38.4], [3.52, 3.14, 37.5], [3.52, 5.03, 37.51], [3.52, 0.66, 35.73], [3.53, 2.55, 35.71], [1.96, 3.16, 34.87], [1.98, 5.05, 34.82], [5.08, 0.65, 33.05], [5.11, 2.54, 33.01], [3.52, 3.23, 32.41], [3.5, 5.01, 32.08], [5.07, 5.74, 48.89], [5.07, 7.49, 49.08], [3.52, 8.07, 48.32], [3.52, 0.04, 48.26], [3.52, 5.63, 46.41], [3.52, 7.52, 46.45], [1.96, 8.09, 45.57], [1.96, 0.06, 45.56], [5.08, 5.62, 43.77], [5.08, 7.52, 43.77], [3.52, 8.1, 42.87], [3.52, 0.07, 42.88], [3.52, 5.62, 41.08], [3.52, 7.52, 41.08], [1.97, 8.1, 40.19], [1.96, 0.07, 40.19], [5.08, 5.62, 38.4], [5.08, 7.52, 38.4], [3.52, 8.1, 37.5], [3.52, 0.07, 37.51], [3.52, 5.62, 35.72], [3.52, 7.51, 35.71], [1.98, 8.1, 34.84], [1.96, 0.06, 34.86], [5.07, 5.59, 32.94], [5.03, 7.49, 33.01], [3.54, 8.23, 32.17], [3.49, 0.15, 32.25]], "relaxed_positions_A": [[5.97, 6.71, 7.55], [3.62, 6.31, 6.92], [3.0, 8.23, 7.88], [0.9, 8.89, 7.41], [5.93, 3.0, 8.72], [3.85, 3.04, 8.03], [3.15, 4.96, 8.51], [0.99, 4.84, 8.63], [4.17, 9.62, 9.14], [0.08, 9.47, 9.29], [0.94, 1.44, 9.68], [3.24, 1.72, 9.75], [3.93, 5.66, 10.42], [6.22, 5.88, 10.43], [0.59, 8.07, 10.86], [3.14, 8.04, 10.89], [0.01, 2.33, 11.88], [3.71, 2.28, 11.91], [3.11, 4.46, 12.21], [0.84, 4.69, 12.26], [6.22, 8.81, 12.94], [3.95, 8.9, 13.16], [3.15, 0.93, 13.47], [1.02, 0.81, 13.61], [4.13, 5.45, 14.0], [0.04, 5.33, 14.14], [0.84, 7.29, 14.46], [3.11, 7.38, 14.68], [3.95, 1.57, 15.35], [6.22, 1.8, 15.4], [0.59, 3.99, 15.72], [3.13, 3.95, 15.78], [0.02, 8.1, 16.73], [3.71, 8.05, 16.79], [3.11, 0.32, 17.11], [0.84, 0.55, 17.16], [6.22, 4.67, 17.83], [3.95, 4.76, 18.05], [3.15, 6.72, 18.37], [1.02, 6.6, 18.51], [4.13, 1.3, 18.9], [0.04, 1.18, 19.04], [0.84, 3.14, 19.35], [3.11, 3.23, 19.57], [3.95, 7.35, 20.25], [6.22, 7.58, 20.3], [0.59, 9.78, 20.62], [3.13, 9.73, 20.67], [0.02, 3.95, 21.63], [3.71, 3.91, 21.69], [3.11, 6.1, 22.0], [0.84, 6.33, 22.06], [6.22, 0.52, 22.73], [3.95, 0.61, 22.95], [3.15, 2.57, 23.26], [1.02, 2.45, 23.41], [4.13, 7.09, 23.79], [0.04, 6.97, 23.94], [0.84, 8.93, 24.25], [3.11, 9.02, 24.47], [3.95, 3.21, 25.14], [6.22, 3.44, 25.2], [0.57, 5.66, 25.53], [3.08, 5.55, 25.5], [0.03, 9.63, 26.56], [3.71, 9.67, 26.63], [3.1, 2.0, 26.94], [0.82, 2.12, 26.85], [0.01, 6.47, 27.65], [3.97, 6.23, 27.74], [3.23, 8.16, 28.09], [1.11, 8.34, 28.52], [4.18, 2.98, 28.75], [0.17, 3.11, 28.63], [1.04, 4.92, 28.97], [3.36, 4.46, 30.24], [4.29, 8.56, 29.9], [0.43, 9.52, 30.36], [0.81, 1.89, 30.23], [3.42, 1.02, 30.2], [1.96, 0.78, 48.93], [1.96, 2.54, 49.12], [0.41, 3.12, 48.36], [0.41, 5.01, 48.3], [0.41, 0.67, 46.45], [0.41, 2.56, 46.49], [5.07, 3.13, 45.61], [5.07, 5.03, 45.61], [1.96, 0.66, 43.81], [1.96, 2.56, 43.81], [0.41, 3.14, 42.92], [0.41, 5.04, 42.92], [0.41, 0.66, 41.13], [0.41, 2.56, 41.12], [5.07, 3.14, 40.23], [5.07, 5.04, 40.23], [1.96, 0.66, 38.44], [1.96, 2.56, 38.44], [0.41, 3.14, 37.55], [0.41, 5.04, 37.55], [0.4, 0.65, 35.76], [0.41, 2.55, 35.76], [5.09, 3.16, 34.88], [5.06, 5.05, 34.84], [1.94, 0.65, 33.11], [1.95, 2.54, 33.11], [0.44, 3.23, 32.21], [0.4, 5.02, 32.25], [1.96, 5.75, 48.93], [1.96, 7.5, 49.12], [0.41, 8.08, 48.36], [0.41, 0.05, 48.3], [0.41, 5.64, 46.45], [0.41, 7.52, 46.49], [5.07, 8.1, 45.61], [5.07, 0.07, 45.61], [1.96, 5.63, 43.81], [1.96, 7.52, 43.81], [0.41, 8.11, 42.92], [0.41, 0.08, 42.92], [0.41, 5.63, 41.13], [0.41, 7.52, 41.12], [5.07, 8.11, 40.23], [5.07, 0.08, 40.23], [1.96, 5.63, 38.44], [1.96, 7.52, 38.44], [0.41, 8.11, 37.55], [0.41, 0.08, 37.55], [0.4, 5.62, 35.73], [0.41, 7.52, 35.73], [5.06, 8.1, 34.87], [5.07, 0.07, 34.88], [1.95, 5.6, 32.98], [2.03, 7.5, 33.02], [0.41, 8.07, 32.37], [0.4, 9.87, 32.32], [5.07, 0.78, 48.93], [5.07, 2.54, 49.12], [3.52, 3.12, 48.36], [3.52, 5.01, 48.3], [3.52, 0.67, 46.45], [3.52, 2.56, 46.49], [1.96, 3.13, 45.61], [1.96, 5.03, 45.61], [5.07, 0.66, 43.81], [5.07, 2.56, 43.81], [3.52, 3.14, 42.92], [3.52, 5.04, 42.92], [3.52, 0.66, 41.13], [3.52, 2.56, 41.12], [1.96, 3.14, 40.23], [1.96, 5.04, 40.23], [5.07, 0.66, 38.44], [5.07, 2.56, 38.44], [3.52, 3.14, 37.55], [3.52, 5.04, 37.55], [3.52, 0.66, 35.76], [3.52, 2.56, 35.75], [1.95, 3.17, 34.9], [1.98, 5.05, 34.85], [5.09, 0.66, 33.08], [5.11, 2.54, 33.06], [3.52, 3.2, 32.42], [3.5, 4.99, 32.13], [5.07, 5.75, 48.93], [5.07, 7.5, 49.12], [3.52, 8.08, 48.36], [3.52, 0.05, 48.3], [3.52, 5.64, 46.45], [3.52, 7.52, 46.49], [1.96, 8.1, 45.61], [1.96, 0.07, 45.61], [5.07, 5.63, 43.81], [5.07, 7.52, 43.81], [3.52, 8.11, 42.92], [3.52, 0.08, 42.92], [3.52, 5.63, 41.13], [3.52, 7.52, 41.12], [1.96, 8.11, 40.23], [1.96, 0.08, 40.23], [5.07, 5.63, 38.44], [5.07, 7.52, 38.44], [3.52, 8.11, 37.55], [3.52, 0.08, 37.55], [3.52, 5.62, 35.75], [3.52, 7.52, 35.76], [1.98, 8.1, 34.86], [1.96, 0.06, 34.9], [5.07, 5.59, 32.97], [5.03, 7.49, 33.04], [3.54, 8.23, 32.18], [3.5, 0.16, 32.28]], "largest_force_eV_per_A": 0.062}, "run_times": ["structure search with the learned potential PET-MAD and D3 (192 atoms): 347 s on 16 vCPUs (AMD EPYC).", "r²SCAN+rVV10 potentials and edges of a bulk crystal in our DFT code, 2 runs (4 to 16 atoms): 4 to 8 s each on 16 vCPUs (AMD EPYC).", "HSE06 band edges of a bulk crystal in our DFT code, 2 runs (4 to 16 atoms): 8 to 22 s each on 16 vCPUs (AMD EPYC, Intel Xeon).", "r²SCAN+rVV10 relaxation of a slab in our DFT code, 3 runs (80 to 192 atoms): 42 to 664 s each on 16 vCPUs (AMD EPYC).", "r²SCAN+rVV10 single point of a slab in our DFT code, 3 runs (80 to 192 atoms): 23 to 204 s each on 16 vCPUs (AMD EPYC)."]}